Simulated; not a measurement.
{"material": "Fm-3m Ag(110) on Fm-3m ZrO₂(110)", "family": "metals on semiconductors and insulators", "design": {"substrate": "ZrO2 Fm-3m", "film": "Ag", "fit": 1}, "method": "One abrupt interface between two stoichiometric slabs in vacuum, at 0 K, with the film strained to the substrate. Each crystal was relaxed beforehand in r²SCAN+rVV10 in VASP. The learned potential PET-MAD ranked its faces and endings, and with D3 chose the arrangement, and but for a ferromagnet set the film's thinning and inner displacements and each slab's far face, which DFT holds as they are. r²SCAN+rVV10 in our DFT code (PAW, 480 eV, dipole correction) relaxed up to 6 Å on each side of the interface, and the same atoms of each slab alone, for up to three pairs of endings. The values are those of the pair with the highest work of separation less what its two cuts cost in the potential. Band edges are those of the unstrained bulk crystals in HSE06, plus any spin–orbit shift from r²SCAN in VASP, lined up by the atoms' potentials in each slab's middle, and followed to the interface along any field there.", "check_against_measurements": {"summary": "The barriers were compared with published measurements on 249 pairs, whatever face was measured and with a pair's two barriers related by its measured gap, and were 0.45 eV off for electrons and 0.53 for holes (root mean square), with the largest misses on wide gaps. Their differences between two substrates under one metal beat predicting none, though for electrons only narrowly without the gaps of over 5 eV, but those between two metals on one substrate didn't: they were 0.44 eV off against 0.38, though 70% of those measured at 0.2 eV or more had the right sign. The works were compared with those of 62 pairs, mostly from liquid drops on ceramics or glass and then raised by 28% (the median by which the solid metals' calculated surface energies exceed their liquids' measured surface tensions), and were 0.76 J/m² too high on average, most of all on nitrides, SiC and diamond, and their differences were worse than predicting none (1.04 against 0.54 J/m²). The dipole is unchecked. Where two metals' barriers were calculated to differ by 0.65 eV or more, the measured difference was typically a third of that, so a ranking of metals is the calculation's, and may not hold in real contacts. The 25 electron barriers that were calculated at 0.6 eV or less, with 1.5 eV or more for holes, were 0.5 eV too low on average. About a fifth of the library was added after this comparison: most of its magnets, ordered alloys and semimetals, every crystal of over 24 atoms, and those with Pr, Nd or a noble gas. Eleven electron barriers with those metals, seven of them Cr's, were then 0.77 eV off, or 0.43 without Cr on BN, which was 2.2 eV too low. Three more were stopped unfinished.", "properties": {"electron barrier": {"bar": "missed, with an error in a change of substrate of 0.63 eV, against a bar of 0.40 and 1.31 for predicting no change", "least_change_taken_as_resolved": "0.65 eV"}, "hole barrier": {"bar": "missed, with an error in a change of substrate of 0.80 eV, against a bar of 0.40 and 1.71 for predicting no change", "least_change_taken_as_resolved": "0.8 eV"}}, "failed": {"a barrier's change between two metals on one substrate": "an error of 0.44 eV, against a bar of 0.40 and 0.38 for predicting no change", "work of separation": "an error in a change of 1.04 J/m², against a bar of 0.45 and 0.54 for predicting no change"}}, "known_limit": "Against measurements of liquid metals on crystals with a gap, this method's works of separation did worse than predicting no change. They are those of ideal, clean faces, and can be many times the measured ones, above all on diamond, SiC and nitrides. Our DFT code often warns that a k-mesh, which is shifted off Γ, lacks the crystal's symmetry. For 107 bulk crystals with that warning, the HSE06 gaps were within 0.1 eV of VASP's. Its effect on the slabs is untested.", "warnings": ["Nothing tests whether the two crystals would react, or whether this interface could be grown. Other faces, endings or oxygen contents can give very different values."], "substrate": {"formula": "ZrO2", "space_group": "Fm-3m", "lattice_lengths_A": [5.081, 5.081, 5.081], "face": "(110)", "cells_in_the_ending": 1, "outer_planes_before_relaxing": "ZrO₂, ZrO₂ at 1.8 Å", "hse06_gap_eV": 5.0, "spin_orbit_coupling_included": true, "bare_ionisation_energy_eV": 6.54, "bare_electron_affinity_eV": 1.55}, "film": {"formula": "Ag", "space_group": "Fm-3m", "lattice_lengths_A": [4.083, 4.083, 4.083], "face": "(110)", "cells_in_the_ending": 1, "outer_planes_before_relaxing": "Ag, Ag at 1.4 Å, Ag at 2.9 Å", "bare_work_function_eV": 4.18}, "fit": "3 cells of Ag(110) on 2 of ZrO₂(110), with [1-1-2] along [001], in 36.5 Å² and 90 atoms; the film is strained by +1.6% and +1.6% in the plane and −1.0% along its normal", "values": {"electron_barrier_eV": 1.7, "hole_barrier_eV": 3.3, "work_of_separation_J_per_m2": 0.91, "shortest_distance_across_A": 2.37, "interface_dipole_eV": 0.94}, "standard_errors": {}, "definitions": {"electron_barrier_eV": "The substrate's conduction edge less the Fermi level.", "hole_barrier_eV": "The Fermi level less the substrate's valence edge.", "work_of_separation_J_per_m2": "The energy to part the interface into two relaxed slabs, with the film still strained.", "shortest_distance_across_A": "The shortest distance between an atom of the substrate and one of the film.", "interface_dipole_eV": "How far joining raises the film's levels against the substrate's, from where a common vacuum level puts them."}, "search": ["the learned potential PET-MAD, with D3's dispersion, relaxed 32 placings, and has a work of separation of 1.05 J/m² for this one", "ZrO₂ ends, before relaxing and in one cell of its face, in ZrO₂, ZrO₂ at 1.8 Å"], "other_endings": [], "bonding": "shortest distance across 2.37 Å (Ag–O, the film's atom first); contacts within 1.17 times their covalent radii and 0.7 Å of both atoms' shortest: Ag–O 5.5 per nm² at 2.37 Å, Ag–Zr 13.7 per nm² at 2.98–3.73 Å", "structure": {"cell_A": [[0.0, 5.081, 0.0], [-7.185, 0.0, 0.0], [0.0, 0.0, 43.2]], "symbols": "Zr O O Zr O O Zr O O Zr O O Zr O O Zr O O Zr O O Zr O O Zr O O Zr O O Zr O O Zr O O Zr O O Zr O O Zr O O Zr O O Zr O O Zr O O Zr O O Zr O O Zr O O Zr O O Ag Ag Ag Ag Ag Ag Ag Ag Ag Ag Ag Ag Ag Ag Ag Ag Ag Ag Ag Ag Ag Ag Ag Ag", "substrate_atoms": 66, "positions_from_the_learned_potential_A": [[-3.59, 5.08, 6.82], [-1.8, 1.23, 6.55], [-1.8, 3.86, 6.55], [-1.79, 2.54, 8.21], [-3.59, 3.8, 8.39], [-3.59, 1.27, 8.39], [-3.59, 0.0, 10.26], [-1.8, 1.27, 10.18], [-1.8, 3.82, 10.18], [-1.8, 2.54, 11.97], [-3.59, 3.81, 11.97], [-3.59, 1.27, 11.97], [-3.59, 0.0, 13.77], [-1.8, 1.27, 13.77], [-1.8, 3.81, 13.77], [-1.8, 2.54, 15.57], [-3.59, 3.81, 15.57], [-3.59, 1.27, 15.57], [-3.59, 0.0, 17.36], [-1.8, 1.27, 17.36], [-1.8, 3.81, 17.36], [-1.8, 2.54, 19.16], [-3.59, 3.81, 19.16], [-3.59, 1.27, 19.16], [-3.59, 0.02, 20.88], [-1.8, 1.42, 21.02], [-1.79, 3.98, 20.9], [-1.79, 2.48, 22.88], [-3.53, 3.69, 22.75], [-3.67, 1.17, 22.74], [-3.61, 5.02, 24.34], [-1.77, 1.24, 24.49], [-1.82, 3.88, 24.69], [-7.18, 5.08, 6.82], [-5.39, 1.23, 6.55], [-5.39, 3.86, 6.55], [-5.39, 2.54, 8.21], [-7.18, 3.8, 8.39], [-7.18, 1.27, 8.39], [-0.0, 0.0, 10.26], [-5.39, 1.27, 10.18], [-5.39, 3.82, 10.18], [-5.39, 2.54, 11.97], [0.0, 3.81, 11.97], [0.0, 1.27, 11.97], [0.0, 0.0, 13.77], [-5.39, 1.27, 13.77], [-5.39, 3.81, 13.77], [-5.39, 2.54, 15.57], [0.0, 3.81, 15.57], [0.0, 1.27, 15.57], [0.0, 0.0, 17.36], [-5.39, 1.27, 17.36], [-5.39, 3.81, 17.36], [-5.39, 2.54, 19.16], [0.0, 3.81, 19.16], [0.0, 1.27, 19.16], [-0.0, 0.02, 20.88], [-5.38, 1.42, 20.93], [-5.4, 3.95, 21.03], [-5.39, 2.52, 22.85], [-0.07, 3.7, 22.79], [-7.1, 1.17, 22.74], [-7.18, 5.05, 24.39], [-5.41, 1.27, 24.66], [-5.39, 3.88, 24.49], [-7.12, 0.09, 36.65], [-7.12, 2.63, 35.37], [-7.11, 0.09, 33.87], [-7.12, 2.64, 32.47], [-7.11, 0.1, 31.03], [-7.12, 2.63, 29.61], [-7.11, 0.08, 28.12], [-7.12, 2.61, 26.82], [-2.33, 1.79, 36.65], [-2.33, 4.33, 35.37], [-2.32, 1.79, 33.87], [-2.33, 4.33, 32.47], [-2.32, 1.78, 31.05], [-2.33, 4.3, 29.66], [-2.33, 1.73, 28.17], [-2.3, 4.25, 26.93], [-4.72, 3.48, 36.65], [-4.72, 0.94, 35.37], [-4.72, 3.48, 33.87], [-4.72, 0.94, 32.47], [-4.73, 3.49, 31.04], [-4.72, 0.97, 29.65], [-4.72, 3.55, 28.16], [-4.73, 1.03, 26.89]], "relaxed_positions_A": [[-3.59, 5.08, 6.82], [-1.8, 1.23, 6.55], [-1.8, 3.86, 6.55], [-1.79, 2.54, 8.21], [-3.59, 3.8, 8.39], [-3.59, 1.27, 8.39], [-3.59, 0.0, 10.26], [-1.8, 1.27, 10.18], [-1.8, 3.82, 10.18], [-1.8, 2.54, 11.97], [-3.59, 3.81, 11.97], [-3.59, 1.27, 11.97], [-3.59, 0.0, 13.77], [-1.8, 1.27, 13.77], [-1.8, 3.81, 13.77], [-1.8, 2.54, 15.57], [-3.59, 3.81, 15.57], [-3.59, 1.27, 15.57], [-3.59, 0.0, 17.36], [-1.8, 1.27, 17.36], [-1.8, 3.81, 17.36], [-1.8, 2.54, 19.16], [-3.59, 3.81, 19.16], [-3.59, 1.27, 19.16], [-3.59, 0.02, 20.9], [-1.79, 1.46, 21.01], [-1.79, 4.02, 20.89], [-1.79, 2.46, 22.92], [-3.54, 3.66, 22.74], [-3.65, 1.15, 22.75], [-3.6, 4.99, 24.35], [-1.78, 1.21, 24.51], [-1.81, 3.84, 24.66], [-7.18, 5.08, 6.82], [-5.39, 1.23, 6.55], [-5.39, 3.86, 6.55], [-5.39, 2.54, 8.21], [-7.18, 3.8, 8.39], [-7.18, 1.27, 8.39], [-0.0, 0.0, 10.26], [-5.39, 1.27, 10.18], [-5.39, 3.82, 10.18], [-5.39, 2.54, 11.97], [0.0, 3.81, 11.97], [0.0, 1.27, 11.97], [0.0, 0.0, 13.77], [-5.39, 1.27, 13.77], [-5.39, 3.81, 13.77], [-5.39, 2.54, 15.57], [0.0, 3.81, 15.57], [0.0, 1.27, 15.57], [0.0, 0.0, 17.36], [-5.39, 1.27, 17.36], [-5.39, 3.81, 17.36], [-5.39, 2.54, 19.16], [0.0, 3.81, 19.16], [0.0, 1.27, 19.16], [-0.0, 0.02, 20.9], [-5.39, 1.46, 20.94], [-5.39, 3.99, 20.99], [-5.39, 2.49, 22.9], [-0.06, 3.68, 22.78], [-7.12, 1.14, 22.76], [-7.19, 5.01, 24.4], [-5.39, 1.25, 24.65], [-5.39, 3.86, 24.51], [-7.11, 0.09, 36.67], [-7.11, 2.63, 35.39], [-7.11, 0.09, 33.89], [-7.11, 2.63, 32.49], [-7.1, 0.09, 31.04], [-7.1, 2.63, 29.62], [-7.1, 0.08, 28.12], [-7.11, 2.61, 26.85], [-2.32, 1.78, 36.67], [-2.32, 4.32, 35.39], [-2.32, 1.78, 33.89], [-2.32, 4.32, 32.49], [-2.3, 1.77, 31.07], [-2.31, 4.3, 29.68], [-2.32, 1.74, 28.21], [-2.3, 4.28, 26.93], [-4.71, 3.47, 36.67], [-4.71, 0.93, 35.39], [-4.71, 3.48, 33.89], [-4.71, 0.94, 32.49], [-4.73, 3.49, 31.06], [-4.72, 0.97, 29.66], [-4.71, 3.53, 28.19], [-4.71, 1.0, 26.91]], "largest_force_eV_per_A": 0.054}, "run_times": ["structure search with the learned potential PET-MAD and D3 (90 atoms): 182 s on 16 vCPUs (AMD EPYC).", "r²SCAN+rVV10 potentials and edges of a bulk crystal in our DFT code (3 atoms): 3 s on 16 vCPUs (AMD EPYC).", "HSE06 band edges of a bulk crystal in our DFT code (3 atoms): 7 s on 16 vCPUs (Intel Xeon).", "r²SCAN+rVV10 relaxation of a slab in our DFT code, 3 runs (24 to 90 atoms): 15 to 188 s each on 16 vCPUs (AMD EPYC).", "r²SCAN+rVV10 single point of a slab in our DFT code, 3 runs (24 to 90 atoms): 41 to 240 s each on 16 vCPUs (AMD EPYC, Intel Xeon)."]}